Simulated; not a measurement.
{"series": "Thermal ALD on CoSi₂(111) from CoCl2", "what_changes": "the co-reactant", "about": "These values are gathered from the members' own records, and the series may have further members that aren't given here. A pair of members is compared in the methods that have both. The methods disagree on it if two put it in opposite orders, each by more than any stated margin, and it's otherwise too close to tell if one is within that margin. Signs are counted likewise. A percentage is null where the mean size is within the margin. Agreement between methods doesn't show that they're right.", "quantities": [{"quantity": "the lowest temperature at which the film grows, limited or not, in K", "methods_and_checks": ["Our own mean-field simulations of thermal ALD on one face of the film, every 25 °C from 50 to 650 °C, with rate constants from plane-wave DFT: rev-vdW-DF2's structures and vibrations, and each functional's single points. Doses are 10 Pa of the precursor for 2 s and 100 Pa of each co-reactant for 10 s. optB88-vdW is close kin to rev-vdW-DF2, and RPBE has no dispersion, which can give a molecule a false barrier to landing. The model has only the film's own surface and buries free carbon only where a quantity says so, so it can miss the decomposition that ends a real window. It assumes that by-products never return, so that an uphill cycle can run, that a dose of Si or B limits itself, and that just one layer of a compound film can react in a cycle, and mixes freely. It also assumes that H and a co-reactant's own species don't crowd the precursor's, though in DFT's layers they do. Many windows rest on that, so a note gives rev-vdW-DF2's value with shared crowding where it differs. Each cycle has its own list of steps, whose choice can change a carbon-bearing precursor's growth hundreds of times, and decide whether there is any. A full layer can jam, since a step's products need their whole size in it, which can give a false lack of growth. Growth counts as the film's where it's near its composition, the precursor doesn't go on depositing with its residues, and no one foreign solid stays favoured, with over one atom a nm² of its foreign elements on the face, through all the doses (in unlimited growth, the precursor's) of the last cycle, or of most of the last ones where they swing. One usually is after some dose, so a real film may be impure. Growth doesn't count as self-limited where a longer dose of the precursor, or of a co-reactant with Al or Zn, was found to raise the deposit steeply, to several layers. All four functionals put every checked deposition from a halide, a carbonyl or RuO4 too far uphill, by about half of its enthalpy's mean size, so a lack of growth, or etching, may be false even where they agree. This model missed our pass mark against published processes (70% of each outcome right, and temperatures within 50 K, better than guessing their median and 75% in order). So did an earlier version, whose cases guided its changes. It ran at its own doses, on flat faces, and is fitted to no case, but wasn't built blind to any. Growth counted, self-limited or not, at any temperature that the paper tried, unless one foreign solid stayed favoured. The figures are rev-vdW-DF2's. Its new cases are too few for a pass. Of 6 processes that grew the metal, it grew it in 3, but all of those are just old cases with one more dose. In 6 that grew an oxide or a nitride, it grew no metal, but nothing else either. For 7 precursors, its temperatures of decomposition were a mean 219 K from the published ones (42% of the absolute temperature; +162 K with its sign), or 120 K (23%; +40 K) if their carbon can become graphite, against 85 K for guessing their median. Many of the published ones are only upper bounds, and one is disputed. On the old cases, which are no test of the changes, it grew the metal in 19 of the 24 that did (RPBE in 4, and rev-vdW-DF2 in 2 if every adsorbate crowds every other), and wrongly in 3 of the 11 that didn't. It was off by 78 K (16%; +58 K) in 18 lowest reported temperatures of growth, against 47 K for guessing, and by 267 K (50%; +255 K) in 8 of decomposition, or 126 K (24%; +37 K) with graphite, against 86 K. Temperatures outside 50 to 650 °C count as those ends, and without graphite 9 of the 15 precursors didn't decompose below 650 °C. Most of the processes that grew the metal burn the ligands of Ru, Rh or Ir, and none confirms the model's growth from a chloride, or of a silicide or an aluminide. The model also missed our pass mark on published processes for Co, Cu, Ni, Pt, W and four nitrides, with no silicide or aluminide among them. They were listed beforehand, but the model was then changed after runs on closely related cycles, and a few weren't calculated. In rev-vdW-DF2 it grew the metal in 13 of 15 that did (7 if every adsorbate crowds every other, and 4 in RPBE), though two of those were only a Cu precursor's own decomposition. The count stayed at 13 until more of nitrogen's steps were added, which made it 14, but that came after these results had been seen, so the gain is no test. It grew the metal in just 2 of 12 more that had been set aside as poorer tests. It grew a conducting nitride in 2 of 10 that did, and only from 450 °C. Of 28 that gave an oxide, another nitride or nothing, it wrongly grew the conductor in 11 (4 with that crowding), and nothing in 14. With O₂ or O₃ as the only co-reactant, all 12 processes of Co, Cu, Ni and W really gave oxides, but it gave the metal in 7. It was off by a mean 122 K (23% of the absolute temperature; +89 K with its sign) in 11 lowest reported temperatures of growth, most of all on the nitrides, against 79 K for guessing their median. In 11 temperatures of decomposition, many only bounds and none on Cu or Ni, it was off by 264 K (51%; +264 K), or 135 K (26%; +84 K) with graphite, against 66 K. Those figures count as 650 °C the 2 that didn't grow below that, and the 7 that didn't decompose (1 with graphite)."], "members": [{"member": "Si2Cl6 and then H2", "note": "None up to 923 K in rev-vdW-DF2, r²SCAN+rVV10, optB88-vdW and RPBE. For this halide the functionals may err downhill. rev-vdW-DF2's enthalpy of 1/2 [CoCl2]2(g) → Co(s) + Cl2(g) at 25 °C is 0.99 eV, 40% under ωB97M-V's 1.66 (which uses the metal's measured sublimation), and optB88-vdW's is near it. So their growth, above all by the precursor alone, may be false or begin too cold. Any metal from the precursor by itself grows at this compound face's rates, though it would soon cover the face, so such growth may be false. The model doesn't let it, so any growth there may be false. Near or below the simulated amounts of Cl*, DFT's layers rebuild the face or react, so their saturation is unsure, and a real face may go on reacting."}, {"member": "Si2H6", "note": "With shared crowding, 473 K. The model keeps such atoms on top, for another dose to remove, so a real film may be less pure, or that solid. For this halide the functionals may err downhill. rev-vdW-DF2's enthalpy of 1/2 [CoCl2]2(g) → Co(s) + Cl2(g) at 25 °C is 0.99 eV, 40% under ωB97M-V's 1.66 (which uses the metal's measured sublimation), and optB88-vdW's is near it. So their growth, above all by the precursor alone, may be false or begin too cold. Any metal from the precursor by itself grows at this compound face's rates, though it would soon cover the face, so such growth may be false. The model doesn't let it, so any growth there may be false. Growth counts as self-limited at 650 °C in r²SCAN+rVV10, though it's unlimited at a lower temperature. Only thresholds tell the two apart, so it may still rise in step with the dose. In rev-vdW-DF2 at 125 to 400 °C a dose converts or removes nearly all of the main solid in the one layer within reach, so with a deeper reach it might go on. Near or below the simulated amounts of Cl*, DFT's layers rebuild the face or react, so their saturation is unsure, and a real face may go on reacting.", "rev-vdW-DF2": 398.0, "r²SCAN+rVV10": 423.0, "optB88-vdW": 398.0, "RPBE": 498.0}, {"member": "Si3H8", "note": "None up to 923 K in RPBE. At 250 °C rev-vdW-DF2 favours solid CoCl2 after CoCl2, by 0.08 eV an atom. The model keeps such atoms on top, for another dose to remove, so a real film may be less pure, or that solid. For this halide the functionals may err downhill. rev-vdW-DF2's enthalpy of 1/2 [CoCl2]2(g) → Co(s) + Cl2(g) at 25 °C is 0.99 eV, 40% under ωB97M-V's 1.66 (which uses the metal's measured sublimation), and optB88-vdW's is near it. So their growth, above all by the precursor alone, may be false or begin too cold. Any metal from the precursor by itself grows at this compound face's rates, though it would soon cover the face, so such growth may be false. The model doesn't let it, so any growth there may be false. Growth counts as self-limited at 650 °C in r²SCAN+rVV10, though it's unlimited at a lower temperature. Only thresholds tell the two apart, so it may still rise in step with the dose. Near or below the simulated amounts of Cl*, DFT's layers rebuild the face or react, so their saturation is unsure, and a real face may go on reacting.", "rev-vdW-DF2": 498.0, "r²SCAN+rVV10": 598.0, "optB88-vdW": 473.0}, {"member": "SiCl4 and then H2", "note": "None up to 923 K in rev-vdW-DF2, r²SCAN+rVV10, optB88-vdW and RPBE. For this halide the functionals may err downhill. rev-vdW-DF2's enthalpy of 1/2 [CoCl2]2(g) → Co(s) + Cl2(g) at 25 °C is 0.99 eV, 40% under ωB97M-V's 1.66 (which uses the metal's measured sublimation), and optB88-vdW's is near it. So their growth, above all by the precursor alone, may be false or begin too cold. Any metal from the precursor by itself grows at this compound face's rates, though it would soon cover the face, so such growth may be false. The model doesn't let it, so any growth there may be false. Near or below the simulated amounts of Cl*, DFT's layers rebuild the face or react, so their saturation is unsure, and a real face may go on reacting."}, {"member": "SiH2Cl2", "note": "None up to 923 K in RPBE. With shared crowding, none. For this halide the functionals may err downhill. rev-vdW-DF2's enthalpy of 1/2 [CoCl2]2(g) → Co(s) + Cl2(g) at 25 °C is 0.99 eV, 40% under ωB97M-V's 1.66 (which uses the metal's measured sublimation), and optB88-vdW's is near it. So their growth, above all by the precursor alone, may be false or begin too cold. Any metal from the precursor by itself grows at this compound face's rates, though it would soon cover the face, so such growth may be false. The model doesn't let it, so any growth there may be false. In rev-vdW-DF2 at 275 to 400 °C a dose converts or removes nearly all of the main solid in the one layer within reach, so with a deeper reach it might go on. Near or below the simulated amounts of Cl*, DFT's layers rebuild the face or react, so their saturation is unsure, and a real face may go on reacting.", "rev-vdW-DF2": 648.0, "r²SCAN+rVV10": 798.0, "optB88-vdW": 648.0}, {"member": "SiH2I2", "note": "None up to 923 K in rev-vdW-DF2 and RPBE. For this halide the functionals may err downhill. rev-vdW-DF2's enthalpy of 1/2 [CoCl2]2(g) → Co(s) + Cl2(g) at 25 °C is 0.99 eV, 40% under ωB97M-V's 1.66 (which uses the metal's measured sublimation), and optB88-vdW's is near it. So their growth, above all by the precursor alone, may be false or begin too cold. Any metal from the precursor by itself grows at this compound face's rates, though it would soon cover the face, so such growth may be false. The model doesn't let it, so any growth there may be false. Growth counts as self-limited at 500 °C in optB88-vdW, though it's unlimited at a lower temperature. Only thresholds tell the two apart, so it may still rise in step with the dose. Near or below the simulated amounts of Cl*, DFT's layers rebuild the face or react, so their saturation is unsure, and a real face may go on reacting.", "r²SCAN+rVV10": 898.0, "optB88-vdW": 773.0}, {"member": "SiH3CH3", "note": "None up to 923 K in RPBE. With shared crowding, 698 K. At 275 °C rev-vdW-DF2 favours solid CoCl2 after CoCl2, by 0.06 eV an atom; and C after SiH3CH3, by 0.63 eV an atom. The model keeps such atoms on top, for another dose to remove, so a real film may be less pure, or that solid. For this halide the functionals may err downhill. rev-vdW-DF2's enthalpy of 1/2 [CoCl2]2(g) → Co(s) + Cl2(g) at 25 °C is 0.99 eV, 40% under ωB97M-V's 1.66 (which uses the metal's measured sublimation), and optB88-vdW's is near it. So their growth, above all by the precursor alone, may be false or begin too cold. Any metal from the precursor by itself grows at this compound face's rates, though it would soon cover the face, so such growth may be false. The model doesn't let it, so any growth there may be false. Growth counts as self-limited at 650 °C in r²SCAN+rVV10, though it's unlimited at a lower temperature. Only thresholds tell the two apart, so it may still rise in step with the dose. Near or below the simulated amounts of Cl*, DFT's layers rebuild the face or react, so their saturation is unsure, and a real face may go on reacting.", "r²SCAN+rVV10": 648.0}, {"member": "SiH3Cl", "note": "None up to 923 K in RPBE. With shared crowding, 573 K. At 250 °C rev-vdW-DF2 favours solid CoCl2 after CoCl2, by 0.08 eV an atom. The model keeps such atoms on top, for another dose to remove, so a real film may be less pure, or that solid. For this halide the functionals may err downhill. rev-vdW-DF2's enthalpy of 1/2 [CoCl2]2(g) → Co(s) + Cl2(g) at 25 °C is 0.99 eV, 40% under ωB97M-V's 1.66 (which uses the metal's measured sublimation), and optB88-vdW's is near it. So their growth, above all by the precursor alone, may be false or begin too cold. Any metal from the precursor by itself grows at this compound face's rates, though it would soon cover the face, so such growth may be false. The model doesn't let it, so any growth there may be false. Such swings need the model's uniform layer, and may not be real. Near or below the simulated amounts of Cl*, DFT's layers rebuild the face or react, so their saturation is unsure, and a real face may go on reacting.", "rev-vdW-DF2": 498.0, "r²SCAN+rVV10": 573.0, "optB88-vdW": 498.0}, {"member": "SiH3N(CH3)2", "note": "None up to 923 K in RPBE. With shared crowding, 698 K. At 250 °C rev-vdW-DF2 favours solid CoCl2 after CoCl2, by 0.08 eV an atom. The model keeps such atoms on top, for another dose to remove, so a real film may be less pure, or that solid. For this halide the functionals may err downhill. rev-vdW-DF2's enthalpy of 1/2 [CoCl2]2(g) → Co(s) + Cl2(g) at 25 °C is 0.99 eV, 40% under ωB97M-V's 1.66 (which uses the metal's measured sublimation), and optB88-vdW's is near it. So their growth, above all by the precursor alone, may be false or begin too cold. Any metal from the precursor by itself grows at this compound face's rates, though it would soon cover the face, so such growth may be false. The model doesn't let it, so any growth there may be false. Growth counts as self-limited at 625 to 650 °C in r²SCAN+rVV10, though it's unlimited at a lower temperature. Only thresholds tell the two apart, so it may still rise in step with the dose. Such swings need the model's uniform layer, and may not be real. In rev-vdW-DF2 at 175 to 400 °C a dose converts or removes nearly all of the main solid in the one layer within reach, so with a deeper reach it might go on. Near or below the simulated amounts of Cl*, DFT's layers rebuild the face or react, so their saturation is unsure, and a real face may go on reacting.", "rev-vdW-DF2": 498.0, "r²SCAN+rVV10": 523.0, "optB88-vdW": 523.0}, {"member": "SiH4", "note": "With shared crowding, 448 K. The model keeps such atoms on top, for another dose to remove, so a real film may be less pure, or that solid. For this halide the functionals may err downhill. rev-vdW-DF2's enthalpy of 1/2 [CoCl2]2(g) → Co(s) + Cl2(g) at 25 °C is 0.99 eV, 40% under ωB97M-V's 1.66 (which uses the metal's measured sublimation), and optB88-vdW's is near it. So their growth, above all by the precursor alone, may be false or begin too cold. Any metal from the precursor by itself grows at this compound face's rates, though it would soon cover the face, so such growth may be false. The model doesn't let it, so any growth there may be false. Growth counts as self-limited at 400 to 450 and 650 °C in r²SCAN+rVV10, though it's unlimited at a lower temperature. Only thresholds tell the two apart, so it may still rise in step with the dose. At 100 °C in RPBE the cycles don't settle, but swing, and their mean is given. Such swings need the model's uniform layer, and may not be real. In rev-vdW-DF2 at 125 to 400 °C a dose converts or removes nearly all of the main solid in the one layer within reach, so with a deeper reach it might go on. Near or below the simulated amounts of Cl*, DFT's layers rebuild the face or react, so their saturation is unsure, and a real face may go on reacting.", "rev-vdW-DF2": 398.0, "r²SCAN+rVV10": 373.0, "optB88-vdW": 398.0, "RPBE": 498.0}, {"member": "SiH4 and then H2", "note": "With shared crowding, 448 K. The model keeps such atoms on top, for another dose to remove, so a real film may be less pure, or that solid. For this halide the functionals may err downhill. rev-vdW-DF2's enthalpy of 1/2 [CoCl2]2(g) → Co(s) + Cl2(g) at 25 °C is 0.99 eV, 40% under ωB97M-V's 1.66 (which uses the metal's measured sublimation), and optB88-vdW's is near it. So their growth, above all by the precursor alone, may be false or begin too cold. Any metal from the precursor by itself grows at this compound face's rates, though it would soon cover the face, so such growth may be false. The model doesn't let it, so any growth there may be false. Growth counts as self-limited at 650 °C in r²SCAN+rVV10, though it's unlimited at a lower temperature. Only thresholds tell the two apart, so it may still rise in step with the dose. At 100 °C in RPBE the cycles don't settle, but swing, and their mean is given. Such swings need the model's uniform layer, and may not be real. In rev-vdW-DF2 at 125 to 400 °C a dose converts or removes nearly all of the main solid in the one layer within reach, so with a deeper reach it might go on. Near or below the simulated amounts of Cl*, DFT's layers rebuild the face or react, so their saturation is unsure, and a real face may go on reacting.", "rev-vdW-DF2": 398.0, "r²SCAN+rVV10": 373.0, "optB88-vdW": 398.0, "RPBE": 498.0}, {"member": "SiHCl3 and then H2", "note": "None up to 923 K in rev-vdW-DF2, r²SCAN+rVV10, optB88-vdW and RPBE. For this halide the functionals may err downhill. rev-vdW-DF2's enthalpy of 1/2 [CoCl2]2(g) → Co(s) + Cl2(g) at 25 °C is 0.99 eV, 40% under ωB97M-V's 1.66 (which uses the metal's measured sublimation), and optB88-vdW's is near it. So their growth, above all by the precursor alone, may be false or begin too cold. Any metal from the precursor by itself grows at this compound face's rates, though it would soon cover the face, so such growth may be false. The model doesn't let it, so any growth there may be false. In rev-vdW-DF2 at 275 to 400 °C a dose converts or removes nearly all of the main solid in the one layer within reach, so with a deeper reach it might go on. Near or below the simulated amounts of Cl*, DFT's layers rebuild the face or react, so their saturation is unsure, and a real face may go on reacting."}]}, {"quantity": "the width of the film's window of self-limited growth up to 400 °C, in K (25 for each temperature in it)", "methods_and_checks": ["Our own mean-field simulations of thermal ALD on one face of the film, every 25 °C from 50 to 650 °C, with rate constants from plane-wave DFT: rev-vdW-DF2's structures and vibrations, and each functional's single points. Doses are 10 Pa of the precursor for 2 s and 100 Pa of each co-reactant for 10 s. optB88-vdW is close kin to rev-vdW-DF2, and RPBE has no dispersion, which can give a molecule a false barrier to landing. The model has only the film's own surface and buries free carbon only where a quantity says so, so it can miss the decomposition that ends a real window. It assumes that by-products never return, so that an uphill cycle can run, that a dose of Si or B limits itself, and that just one layer of a compound film can react in a cycle, and mixes freely. It also assumes that H and a co-reactant's own species don't crowd the precursor's, though in DFT's layers they do. Many windows rest on that, so a note gives rev-vdW-DF2's value with shared crowding where it differs. Each cycle has its own list of steps, whose choice can change a carbon-bearing precursor's growth hundreds of times, and decide whether there is any. A full layer can jam, since a step's products need their whole size in it, which can give a false lack of growth. Growth counts as the film's where it's near its composition, the precursor doesn't go on depositing with its residues, and no one foreign solid stays favoured, with over one atom a nm² of its foreign elements on the face, through all the doses (in unlimited growth, the precursor's) of the last cycle, or of most of the last ones where they swing. One usually is after some dose, so a real film may be impure. Growth doesn't count as self-limited where a longer dose of the precursor, or of a co-reactant with Al or Zn, was found to raise the deposit steeply, to several layers. All four functionals put every checked deposition from a halide, a carbonyl or RuO4 too far uphill, by about half of its enthalpy's mean size, so a lack of growth, or etching, may be false even where they agree. This model missed our pass mark against published processes (70% of each outcome right, and temperatures within 50 K, better than guessing their median and 75% in order). So did an earlier version, whose cases guided its changes. It ran at its own doses, on flat faces, and is fitted to no case, but wasn't built blind to any. Growth counted, self-limited or not, at any temperature that the paper tried, unless one foreign solid stayed favoured. The figures are rev-vdW-DF2's. Its new cases are too few for a pass. Of 6 processes that grew the metal, it grew it in 3, but all of those are just old cases with one more dose. In 6 that grew an oxide or a nitride, it grew no metal, but nothing else either. For 7 precursors, its temperatures of decomposition were a mean 219 K from the published ones (42% of the absolute temperature; +162 K with its sign), or 120 K (23%; +40 K) if their carbon can become graphite, against 85 K for guessing their median. Many of the published ones are only upper bounds, and one is disputed. On the old cases, which are no test of the changes, it grew the metal in 19 of the 24 that did (RPBE in 4, and rev-vdW-DF2 in 2 if every adsorbate crowds every other), and wrongly in 3 of the 11 that didn't. It was off by 78 K (16%; +58 K) in 18 lowest reported temperatures of growth, against 47 K for guessing, and by 267 K (50%; +255 K) in 8 of decomposition, or 126 K (24%; +37 K) with graphite, against 86 K. Temperatures outside 50 to 650 °C count as those ends, and without graphite 9 of the 15 precursors didn't decompose below 650 °C. Most of the processes that grew the metal burn the ligands of Ru, Rh or Ir, and none confirms the model's growth from a chloride, or of a silicide or an aluminide. The model also missed our pass mark on published processes for Co, Cu, Ni, Pt, W and four nitrides, with no silicide or aluminide among them. They were listed beforehand, but the model was then changed after runs on closely related cycles, and a few weren't calculated. In rev-vdW-DF2 it grew the metal in 13 of 15 that did (7 if every adsorbate crowds every other, and 4 in RPBE), though two of those were only a Cu precursor's own decomposition. The count stayed at 13 until more of nitrogen's steps were added, which made it 14, but that came after these results had been seen, so the gain is no test. It grew the metal in just 2 of 12 more that had been set aside as poorer tests. It grew a conducting nitride in 2 of 10 that did, and only from 450 °C. Of 28 that gave an oxide, another nitride or nothing, it wrongly grew the conductor in 11 (4 with that crowding), and nothing in 14. With O₂ or O₃ as the only co-reactant, all 12 processes of Co, Cu, Ni and W really gave oxides, but it gave the metal in 7. It was off by a mean 122 K (23% of the absolute temperature; +89 K with its sign) in 11 lowest reported temperatures of growth, most of all on the nitrides, against 79 K for guessing their median. In 11 temperatures of decomposition, many only bounds and none on Cu or Ni, it was off by 264 K (51%; +264 K), or 135 K (26%; +84 K) with graphite, against 66 K. Those figures count as 650 °C the 2 that didn't grow below that, and the 7 that didn't decompose (1 with graphite)."], "members": [{"member": "Si2Cl6 and then H2", "note": "For this halide the functionals may err downhill. rev-vdW-DF2's enthalpy of 1/2 [CoCl2]2(g) → Co(s) + Cl2(g) at 25 °C is 0.99 eV, 40% under ωB97M-V's 1.66 (which uses the metal's measured sublimation), and optB88-vdW's is near it. So their growth, above all by the precursor alone, may be false or begin too cold. Any metal from the precursor by itself grows at this compound face's rates, though it would soon cover the face, so such growth may be false. The model doesn't let it, so any growth there may be false. Near or below the simulated amounts of Cl*, DFT's layers rebuild the face or react, so their saturation is unsure, and a real face may go on reacting.", "rev-vdW-DF2": 0.0, "r²SCAN+rVV10": 0.0, "optB88-vdW": 0.0, "RPBE": 0.0}, {"member": "Si2H6", "note": "With shared crowding, 125 K. The model keeps such atoms on top, for another dose to remove, so a real film may be less pure, or that solid. For this halide the functionals may err downhill. rev-vdW-DF2's enthalpy of 1/2 [CoCl2]2(g) → Co(s) + Cl2(g) at 25 °C is 0.99 eV, 40% under ωB97M-V's 1.66 (which uses the metal's measured sublimation), and optB88-vdW's is near it. So their growth, above all by the precursor alone, may be false or begin too cold. Any metal from the precursor by itself grows at this compound face's rates, though it would soon cover the face, so such growth may be false. The model doesn't let it, so any growth there may be false. Growth counts as self-limited at 650 °C in r²SCAN+rVV10, though it's unlimited at a lower temperature. Only thresholds tell the two apart, so it may still rise in step with the dose. In rev-vdW-DF2 at 125 to 400 °C a dose converts or removes nearly all of the main solid in the one layer within reach, so with a deeper reach it might go on. Near or below the simulated amounts of Cl*, DFT's layers rebuild the face or react, so their saturation is unsure, and a real face may go on reacting.", "rev-vdW-DF2": 150.0, "r²SCAN+rVV10": 150.0, "optB88-vdW": 150.0}, {"member": "Si3H8", "note": "With shared crowding, 25 K. At 250 °C rev-vdW-DF2 favours solid CoCl2 after CoCl2, by 0.08 eV an atom. The model keeps such atoms on top, for another dose to remove, so a real film may be less pure, or that solid. For this halide the functionals may err downhill. rev-vdW-DF2's enthalpy of 1/2 [CoCl2]2(g) → Co(s) + Cl2(g) at 25 °C is 0.99 eV, 40% under ωB97M-V's 1.66 (which uses the metal's measured sublimation), and optB88-vdW's is near it. So their growth, above all by the precursor alone, may be false or begin too cold. Any metal from the precursor by itself grows at this compound face's rates, though it would soon cover the face, so such growth may be false. The model doesn't let it, so any growth there may be false. Growth counts as self-limited at 650 °C in r²SCAN+rVV10, though it's unlimited at a lower temperature. Only thresholds tell the two apart, so it may still rise in step with the dose. Near or below the simulated amounts of Cl*, DFT's layers rebuild the face or react, so their saturation is unsure, and a real face may go on reacting.", "rev-vdW-DF2": 75.0, "r²SCAN+rVV10": 100.0, "optB88-vdW": 100.0, "RPBE": 0.0}, {"member": "SiCl4 and then H2", "note": "For this halide the functionals may err downhill. rev-vdW-DF2's enthalpy of 1/2 [CoCl2]2(g) → Co(s) + Cl2(g) at 25 °C is 0.99 eV, 40% under ωB97M-V's 1.66 (which uses the metal's measured sublimation), and optB88-vdW's is near it. So their growth, above all by the precursor alone, may be false or begin too cold. Any metal from the precursor by itself grows at this compound face's rates, though it would soon cover the face, so such growth may be false. The model doesn't let it, so any growth there may be false. Near or below the simulated amounts of Cl*, DFT's layers rebuild the face or react, so their saturation is unsure, and a real face may go on reacting.", "rev-vdW-DF2": 0.0, "r²SCAN+rVV10": 0.0, "optB88-vdW": 0.0, "RPBE": 0.0}, {"member": "SiH2Cl2", "note": "For this halide the functionals may err downhill. rev-vdW-DF2's enthalpy of 1/2 [CoCl2]2(g) → Co(s) + Cl2(g) at 25 °C is 0.99 eV, 40% under ωB97M-V's 1.66 (which uses the metal's measured sublimation), and optB88-vdW's is near it. So their growth, above all by the precursor alone, may be false or begin too cold. Any metal from the precursor by itself grows at this compound face's rates, though it would soon cover the face, so such growth may be false. The model doesn't let it, so any growth there may be false. In rev-vdW-DF2 at 275 to 400 °C a dose converts or removes nearly all of the main solid in the one layer within reach, so with a deeper reach it might go on. Near or below the simulated amounts of Cl*, DFT's layers rebuild the face or react, so their saturation is unsure, and a real face may go on reacting.", "rev-vdW-DF2": 0.0, "r²SCAN+rVV10": 0.0, "optB88-vdW": 0.0, "RPBE": 0.0}, {"member": "SiH2I2", "note": "For this halide the functionals may err downhill. rev-vdW-DF2's enthalpy of 1/2 [CoCl2]2(g) → Co(s) + Cl2(g) at 25 °C is 0.99 eV, 40% under ωB97M-V's 1.66 (which uses the metal's measured sublimation), and optB88-vdW's is near it. So their growth, above all by the precursor alone, may be false or begin too cold. Any metal from the precursor by itself grows at this compound face's rates, though it would soon cover the face, so such growth may be false. The model doesn't let it, so any growth there may be false. Growth counts as self-limited at 500 °C in optB88-vdW, though it's unlimited at a lower temperature. Only thresholds tell the two apart, so it may still rise in step with the dose. Near or below the simulated amounts of Cl*, DFT's layers rebuild the face or react, so their saturation is unsure, and a real face may go on reacting.", "rev-vdW-DF2": 0.0, "r²SCAN+rVV10": 0.0, "optB88-vdW": 0.0, "RPBE": 0.0}, {"member": "SiH3CH3", "note": "With shared crowding, 0 K. At 275 °C rev-vdW-DF2 favours solid CoCl2 after CoCl2, by 0.06 eV an atom; and C after SiH3CH3, by 0.63 eV an atom. The model keeps such atoms on top, for another dose to remove, so a real film may be less pure, or that solid. For this halide the functionals may err downhill. rev-vdW-DF2's enthalpy of 1/2 [CoCl2]2(g) → Co(s) + Cl2(g) at 25 °C is 0.99 eV, 40% under ωB97M-V's 1.66 (which uses the metal's measured sublimation), and optB88-vdW's is near it. So their growth, above all by the precursor alone, may be false or begin too cold. Any metal from the precursor by itself grows at this compound face's rates, though it would soon cover the face, so such growth may be false. The model doesn't let it, so any growth there may be false. Growth counts as self-limited at 650 °C in r²SCAN+rVV10, though it's unlimited at a lower temperature. Only thresholds tell the two apart, so it may still rise in step with the dose. Near or below the simulated amounts of Cl*, DFT's layers rebuild the face or react, so their saturation is unsure, and a real face may go on reacting.", "r²SCAN+rVV10": 50.0, "RPBE": 0.0}, {"member": "SiH3Cl", "note": "At 250 °C rev-vdW-DF2 favours solid CoCl2 after CoCl2, by 0.08 eV an atom. The model keeps such atoms on top, for another dose to remove, so a real film may be less pure, or that solid. For this halide the functionals may err downhill. rev-vdW-DF2's enthalpy of 1/2 [CoCl2]2(g) → Co(s) + Cl2(g) at 25 °C is 0.99 eV, 40% under ωB97M-V's 1.66 (which uses the metal's measured sublimation), and optB88-vdW's is near it. So their growth, above all by the precursor alone, may be false or begin too cold. Any metal from the precursor by itself grows at this compound face's rates, though it would soon cover the face, so such growth may be false. The model doesn't let it, so any growth there may be false. Such swings need the model's uniform layer, and may not be real. Near or below the simulated amounts of Cl*, DFT's layers rebuild the face or react, so their saturation is unsure, and a real face may go on reacting.", "rev-vdW-DF2": 50.0, "r²SCAN+rVV10": 125.0, "optB88-vdW": 50.0, "RPBE": 0.0}, {"member": "SiH3N(CH3)2", "note": "With shared crowding, 0 K. At 250 °C rev-vdW-DF2 favours solid CoCl2 after CoCl2, by 0.08 eV an atom. The model keeps such atoms on top, for another dose to remove, so a real film may be less pure, or that solid. For this halide the functionals may err downhill. rev-vdW-DF2's enthalpy of 1/2 [CoCl2]2(g) → Co(s) + Cl2(g) at 25 °C is 0.99 eV, 40% under ωB97M-V's 1.66 (which uses the metal's measured sublimation), and optB88-vdW's is near it. So their growth, above all by the precursor alone, may be false or begin too cold. Any metal from the precursor by itself grows at this compound face's rates, though it would soon cover the face, so such growth may be false. The model doesn't let it, so any growth there may be false. Growth counts as self-limited at 625 to 650 °C in r²SCAN+rVV10, though it's unlimited at a lower temperature. Only thresholds tell the two apart, so it may still rise in step with the dose. Such swings need the model's uniform layer, and may not be real. In rev-vdW-DF2 at 175 to 400 °C a dose converts or removes nearly all of the main solid in the one layer within reach, so with a deeper reach it might go on. Near or below the simulated amounts of Cl*, DFT's layers rebuild the face or react, so their saturation is unsure, and a real face may go on reacting.", "rev-vdW-DF2": 75.0, "r²SCAN+rVV10": 175.0, "optB88-vdW": 50.0, "RPBE": 0.0}, {"member": "SiH4", "note": "The model keeps such atoms on top, for another dose to remove, so a real film may be less pure, or that solid. For this halide the functionals may err downhill. rev-vdW-DF2's enthalpy of 1/2 [CoCl2]2(g) → Co(s) + Cl2(g) at 25 °C is 0.99 eV, 40% under ωB97M-V's 1.66 (which uses the metal's measured sublimation), and optB88-vdW's is near it. So their growth, above all by the precursor alone, may be false or begin too cold. Any metal from the precursor by itself grows at this compound face's rates, though it would soon cover the face, so such growth may be false. The model doesn't let it, so any growth there may be false. Growth counts as self-limited at 400 to 450 and 650 °C in r²SCAN+rVV10, though it's unlimited at a lower temperature. Only thresholds tell the two apart, so it may still rise in step with the dose. At 100 °C in RPBE the cycles don't settle, but swing, and their mean is given. Such swings need the model's uniform layer, and may not be real. In rev-vdW-DF2 at 125 to 400 °C a dose converts or removes nearly all of the main solid in the one layer within reach, so with a deeper reach it might go on. Near or below the simulated amounts of Cl*, DFT's layers rebuild the face or react, so their saturation is unsure, and a real face may go on reacting.", "rev-vdW-DF2": 150.0, "optB88-vdW": 150.0}, {"member": "SiH4 and then H2", "note": "The model keeps such atoms on top, for another dose to remove, so a real film may be less pure, or that solid. For this halide the functionals may err downhill. rev-vdW-DF2's enthalpy of 1/2 [CoCl2]2(g) → Co(s) + Cl2(g) at 25 °C is 0.99 eV, 40% under ωB97M-V's 1.66 (which uses the metal's measured sublimation), and optB88-vdW's is near it. So their growth, above all by the precursor alone, may be false or begin too cold. Any metal from the precursor by itself grows at this compound face's rates, though it would soon cover the face, so such growth may be false. The model doesn't let it, so any growth there may be false. Growth counts as self-limited at 650 °C in r²SCAN+rVV10, though it's unlimited at a lower temperature. Only thresholds tell the two apart, so it may still rise in step with the dose. At 100 °C in RPBE the cycles don't settle, but swing, and their mean is given. Such swings need the model's uniform layer, and may not be real. In rev-vdW-DF2 at 125 to 400 °C a dose converts or removes nearly all of the main solid in the one layer within reach, so with a deeper reach it might go on. Near or below the simulated amounts of Cl*, DFT's layers rebuild the face or react, so their saturation is unsure, and a real face may go on reacting.", "rev-vdW-DF2": 150.0, "optB88-vdW": 150.0}, {"member": "SiHCl3 and then H2", "note": "For this halide the functionals may err downhill. rev-vdW-DF2's enthalpy of 1/2 [CoCl2]2(g) → Co(s) + Cl2(g) at 25 °C is 0.99 eV, 40% under ωB97M-V's 1.66 (which uses the metal's measured sublimation), and optB88-vdW's is near it. So their growth, above all by the precursor alone, may be false or begin too cold. Any metal from the precursor by itself grows at this compound face's rates, though it would soon cover the face, so such growth may be false. The model doesn't let it, so any growth there may be false. In rev-vdW-DF2 at 275 to 400 °C a dose converts or removes nearly all of the main solid in the one layer within reach, so with a deeper reach it might go on. Near or below the simulated amounts of Cl*, DFT's layers rebuild the face or react, so their saturation is unsure, and a real face may go on reacting.", "rev-vdW-DF2": 0.0, "r²SCAN+rVV10": 0.0, "optB88-vdW": 0.0, "RPBE": 0.0}]}]}